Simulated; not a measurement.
{"material": "amorphous Si₅₁Al₄₉ oxynitride with 21% N", "family": "silicate, aluminate and oxynitride glasses", "design": {"Al": 49, "Mg": 0, "Sr": 0, "La": 0, "Y": 0, "Sc": 0, "Ta": 0, "Ti": 0, "nitrogen": 21}, "nominal_atomic_percent": {"Si": 19.7, "Al": 18.93, "O": 48.48, "N": 12.89}, "method": "One small cell of this glass, which a learned potential quenched from the melt. r²SCAN in the DFT code relaxed the atoms without spin, in a cell whose volume the potential had set, and HSE06 was run on the result. A gap lies between a cell's highest filled and lowest empty levels at Γ, so tail and defect states count. The formation energy is from the elements' crystals and O₂ and N₂ molecules, with no correction. The quench is many orders of magnitude faster than any real melt's, and the glass has no hydrogen or pores, so a deposited film may be denser or lighter. This composition may crystallise, unmix or lose nitrogen when it is really melted.", "check_against_measurements": "None of these values has been checked against measurements.", "atoms_in_the_cell": {"Al": 14, "N": 10, "O": 38, "Si": 16}, "shows_crystalline_order": false, "formation_energy_ev_per_atom": -2.55, "r2scan_gap_ev": 3.728, "hse06_gap_ev": 4.693, "relaxation": {"converged": true, "steps": 7, "energy_change_ev": -0.076, "largest_force_left_ev_per_angstrom": 0.014}, "structure_from_the_learned_potential": {"cubic_cell_side_angstrom": 9.903, "positions_angstrom": {"Al": [[9.413, 7.044, 3.913], [0.765, 4.583, 1.851], [4.537, 6.594, 7.375], [6.183, 6.827, 5.073], [3.399, 4.022, 1.337], [2.533, 6.616, 3.189], [3.546, 3.484, 8.032], [6.241, 0.105, 9.148], [1.43, 1.142, 7.949], [8.637, 1.474, 5.36], [1.019, 2.757, 5.64], [8.24, 7.951, 0.964], [5.168, 0.653, 1.622], [5.908, 9.892, 5.975]], "N": [[7.816, 9.278, 9.661], [6.927, 1.441, 5.835], [0.198, 1.246, 9.428], [1.716, 2.906, 1.613], [4.228, 3.931, 9.628], [9.789, 4.162, 0.311], [5.077, 3.68, 2.064], [4.345, 0.206, 5.024], [8.165, 5.787, 5.162], [2.138, 9.186, 5.685]], "O": [[0.132, 1.466, 6.479], [7.056, 4.037, 9.829], [5.924, 1.699, 0.313], [0.225, 9.095, 7.813], [3.957, 7.482, 8.684], [8.53, 5.513, 8.112], [6.411, 9.874, 2.576], [2.706, 0.041, 8.629], [2.607, 8.316, 0.846], [1.915, 2.865, 8.682], [7.416, 3.919, 3.242], [0.983, 7.518, 2.787], [1.114, 4.302, 6.351], [2.303, 5.867, 4.712], [9.668, 7.992, 5.339], [1.205, 0.246, 2.293], [1.493, 6.911, 7.0], [4.901, 2.701, 7.258], [6.709, 8.552, 4.864], [5.772, 9.45, 7.613], [9.366, 3.078, 4.683], [6.245, 6.23, 6.859], [5.613, 5.845, 3.756], [4.869, 9.384, 0.286], [2.032, 1.826, 4.216], [2.391, 5.387, 1.938], [9.717, 5.26, 3.208], [3.44, 5.158, 7.113], [5.35, 3.492, 4.826], [3.539, 7.982, 3.457], [8.662, 0.378, 4.016], [4.487, 7.445, 5.795], [3.66, 1.129, 2.241], [8.238, 7.99, 2.805], [2.508, 1.929, 6.561], [8.186, 6.286, 0.678], [0.062, 8.539, 0.576], [7.249, 3.813, 6.699]], "Si": [[7.671, 5.348, 6.775], [8.611, 4.445, 4.168], [5.662, 3.379, 0.434], [6.054, 2.822, 6.163], [8.385, 4.973, 9.677], [9.401, 9.648, 9.246], [1.289, 8.684, 1.661], [3.495, 8.81, 9.443], [0.798, 2.744, 0.015], [3.612, 8.558, 4.947], [7.497, 9.3, 3.577], [0.847, 8.321, 6.458], [2.049, 5.573, 6.257], [2.856, 0.843, 5.403], [2.16, 1.527, 2.54], [5.811, 4.254, 3.452]]}}, "structure_relaxed_by_dft": {"cubic_cell_side_angstrom": 9.903, "positions_angstrom": {"Al": [[9.393, 7.024, 3.935], [0.776, 4.571, 1.845], [4.547, 6.6, 7.377], [6.156, 6.844, 5.064], [3.43, 4.027, 1.322], [2.543, 6.621, 3.186], [3.56, 3.48, 8.035], [6.229, 0.111, 9.131], [1.453, 1.131, 7.959], [8.629, 1.468, 5.358], [1.016, 2.745, 5.651], [8.222, 7.953, 0.955], [5.174, 0.662, 1.625], [5.896, 0.022, 5.974]], "N": [[7.802, 9.267, 9.644], [6.921, 1.467, 5.813], [0.2, 1.234, 9.405], [1.721, 2.896, 1.597], [4.245, 3.939, 9.618], [9.791, 4.157, 0.303], [5.088, 3.686, 2.07], [4.338, 0.206, 5.016], [8.181, 5.786, 5.152], [2.135, 9.173, 5.694]], "O": [[0.122, 1.464, 6.481], [7.06, 4.043, 9.81], [5.931, 1.704, 0.314], [0.214, 9.083, 7.811], [3.954, 7.461, 8.699], [8.526, 5.536, 8.118], [6.422, 9.885, 2.578], [2.718, 0.03, 8.633], [2.604, 8.316, 0.851], [1.921, 2.856, 8.685], [7.41, 3.912, 3.263], [0.98, 7.517, 2.795], [1.115, 4.301, 6.35], [2.298, 5.89, 4.715], [9.672, 7.979, 5.347], [1.21, 0.242, 2.297], [1.497, 6.903, 7.013], [4.903, 2.68, 7.258], [6.71, 8.564, 4.875], [5.731, 9.483, 7.603], [9.375, 3.071, 4.676], [6.26, 6.266, 6.842], [5.623, 5.854, 3.751], [4.877, 9.382, 0.291], [2.039, 1.821, 4.215], [2.402, 5.375, 1.947], [9.722, 5.249, 3.207], [3.448, 5.158, 7.1], [5.325, 3.526, 4.84], [3.545, 7.989, 3.448], [8.679, 0.354, 4.025], [4.468, 7.445, 5.795], [3.66, 1.137, 2.229], [8.219, 7.974, 2.813], [2.505, 1.918, 6.561], [8.186, 6.276, 0.699], [0.055, 8.532, 0.583], [7.235, 3.839, 6.695]], "Si": [[7.671, 5.369, 6.766], [8.614, 4.436, 4.169], [5.671, 3.384, 0.438], [6.046, 2.842, 6.155], [8.382, 4.979, 9.676], [9.391, 9.636, 9.248], [1.283, 8.676, 1.661], [3.506, 8.8, 9.451], [0.797, 2.73, 0.009], [3.605, 8.559, 4.946], [7.498, 9.297, 3.58], [0.847, 8.309, 6.469], [2.053, 5.574, 6.264], [2.851, 0.83, 5.41], [2.166, 1.524, 2.541], [5.81, 4.259, 3.463]]}}, "run_times": ["a learned potential's quench at 7 K/ps in LAMMPS, 4 melts to a run, 4 runs (399 to 401 atoms): 5,234 to 6,358 s each on 4 vCPUs (AMD EPYC).", "a learned potential's quench of 6 small cells in LAMMPS (80 atoms): 335 s on 4 vCPUs (AMD EPYC).", "r²SCAN relaxation, 6 runs (78 to 83 atoms): 9 to 57 s each on 16 vCPUs (AMD EPYC, Intel Xeon).", "r²SCAN single point, 6 runs (78 to 83 atoms): 4 to 16 s each on 16 vCPUs (AMD EPYC, Intel Xeon).", "HSE06 single point, 6 runs (78 to 83 atoms): 12 to 31 s each on 16 vCPUs (AMD EPYC, Intel Xeon)."]}